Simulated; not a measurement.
{"material": "amorphous Si₅₈Y₄₂ oxynitride with 37% N", "family": "silicate, aluminate and oxynitride glasses", "design": {"Al": 0, "Mg": 0, "Sr": 0, "La": 0, "Y": 42, "Sc": 0, "Ta": 0, "Ti": 0, "nitrogen": 37}, "nominal_atomic_percent": {"Si": 23.1, "Y": 16.73, "O": 37.91, "N": 22.26}, "method": "One small cell of this glass, which a learned potential quenched from the melt. r²SCAN in the DFT code relaxed the atoms without spin, in a cell whose volume the potential had set, and HSE06 was run on the result. A gap lies between a cell's highest filled and lowest empty levels at Γ, so tail and defect states count. The formation energy is from the elements' crystals and O₂ and N₂ molecules, with no correction. The quench is many orders of magnitude faster than any real melt's, and the glass has no hydrogen or pores, so a deposited film may be denser or lighter. This composition may crystallise, unmix or lose nitrogen when it is really melted.", "check_against_measurements": "None of these values has been checked against measurements.", "atoms_in_the_cell": {"N": 18, "O": 30, "Si": 18, "Y": 14}, "shows_crystalline_order": false, "formation_energy_ev_per_atom": -2.572, "r2scan_gap_ev": 3.452, "hse06_gap_ev": 4.291, "relaxation": {"converged": true, "steps": 8, "energy_change_ev": -0.149, "largest_force_left_ev_per_angstrom": 0.05}, "structure_from_the_learned_potential": {"cubic_cell_side_angstrom": 10.124, "positions_angstrom": {"N": [[6.302, 4.671, 2.152], [3.951, 6.02, 1.747], [3.189, 6.307, 8.216], [1.799, 7.892, 9.993], [4.339, 8.753, 3.736], [8.736, 9.656, 7.049], [8.66, 3.675, 3.297], [2.617, 0.209, 2.318], [7.635, 7.003, 7.055], [6.875, 8.808, 9.047], [1.481, 4.159, 6.89], [9.991, 2.21, 8.31], [6.565, 9.435, 5.321], [6.976, 1.816, 6.832], [9.109, 2.751, 0.597], [0.038, 1.371, 2.866], [4.222, 8.767, 9.226], [6.101, 3.574, 4.63]], "O": [[1.634, 7.438, 2.494], [8.763, 4.871, 8.437], [4.527, 2.881, 6.781], [6.557, 4.426, 7.254], [4.429, 8.316, 6.426], [5.481, 9.733, 1.193], [4.772, 1.296, 3.342], [8.427, 0.831, 4.708], [1.348, 1.436, 0.385], [0.787, 4.765, 4.267], [8.736, 4.744, 5.809], [0.545, 1.815, 5.639], [4.663, 3.853, 0.028], [2.901, 5.923, 5.032], [6.112, 6.145, 10.12], [2.129, 8.95, 7.562], [0.379, 9.366, 4.659], [5.891, 6.791, 4.726], [3.158, 3.546, 2.587], [0.72, 6.668, 6.205], [9.908, 6.492, 0.939], [1.396, 4.065, 9.943], [7.796, 8.415, 2.802], [8.858, 6.27, 3.671], [9.507, 7.953, 8.811], [2.311, 1.761, 7.754], [5.275, 1.111, 9.22], [7.258, 2.021, 2.358], [0.176, 9.374, 1.201], [2.996, 0.349, 5.216]], "Si": [[2.865, 7.916, 8.703], [7.956, 5.358, 7.101], [8.131, 8.378, 8.025], [5.177, 5.156, 0.938], [1.069, 0.533, 1.79], [10.063, 0.809, 4.517], [7.596, 0.421, 6.137], [1.526, 5.318, 5.678], [3.617, 0.205, 3.724], [6.044, 3.097, 6.224], [6.937, 3.509, 3.197], [9.266, 4.853, 4.284], [1.01, 2.52, 7.046], [0.425, 2.718, 9.861], [8.941, 2.413, 2.209], [5.589, 9.675, 9.674], [0.756, 7.807, 1.166], [5.348, 8.281, 5.061]], "Y": [[7.791, 6.623, 1.678], [0.578, 6.041, 8.642], [3.669, 8.226, 1.519], [8.554, 8.032, 4.939], [5.497, 7.06, 8.153], [4.043, 2.038, 1.399], [3.353, 4.036, 8.265], [1.881, 5.13, 2.034], [4.65, 5.176, 3.867], [6.604, 0.017, 3.074], [4.066, 0.599, 7.211], [0.464, 9.916, 8.626], [7.78, 2.818, 8.785], [2.249, 8.224, 5.401]]}}, "structure_relaxed_by_dft": {"cubic_cell_side_angstrom": 10.124, "positions_angstrom": {"N": [[6.265, 4.612, 2.15], [3.963, 6.012, 1.8], [3.21, 6.304, 8.177], [1.787, 7.695, 9.995], [4.354, 8.778, 3.746], [8.761, 9.656, 7.038], [8.657, 3.666, 3.294], [2.638, 0.231, 2.322], [7.663, 6.998, 7.05], [6.815, 8.858, 8.913], [1.446, 4.193, 6.897], [10.006, 2.206, 8.311], [6.602, 9.418, 5.305], [6.958, 1.794, 6.858], [9.149, 2.77, 0.599], [0.045, 1.361, 2.855], [4.192, 8.754, 9.262], [6.124, 3.534, 4.623]], "O": [[1.6, 7.476, 2.506], [8.748, 4.865, 8.441], [4.535, 2.897, 6.756], [6.55, 4.422, 7.252], [4.424, 8.373, 6.425], [5.568, 9.591, 1.2], [4.791, 1.309, 3.283], [8.443, 0.836, 4.711], [1.399, 1.472, 0.386], [0.747, 4.78, 4.268], [8.73, 4.66, 5.852], [0.561, 1.841, 5.631], [4.593, 3.895, 0.028], [2.867, 5.937, 5.027], [6.095, 6.168, 0.042], [2.107, 8.921, 7.585], [0.432, 9.401, 4.665], [5.847, 6.781, 4.768], [3.079, 3.537, 2.574], [0.692, 6.698, 6.182], [9.827, 6.539, 0.992], [1.4, 4.091, 9.904], [7.89, 8.419, 2.815], [8.732, 6.224, 3.765], [9.489, 7.975, 8.82], [2.315, 1.792, 7.745], [5.236, 1.117, 9.318], [7.288, 2.003, 2.32], [0.237, 9.404, 1.124], [3.047, 0.398, 5.213]], "Si": [[2.863, 7.887, 8.716], [7.95, 5.357, 7.102], [8.129, 8.378, 7.998], [5.161, 5.154, 0.948], [1.104, 0.547, 1.782], [10.078, 0.823, 4.52], [7.606, 0.42, 6.136], [1.491, 5.342, 5.663], [3.647, 0.23, 3.717], [6.063, 3.091, 6.221], [6.939, 3.477, 3.183], [9.234, 4.818, 4.322], [1.012, 2.549, 7.035], [0.455, 2.726, 9.853], [8.961, 2.411, 2.208], [5.573, 9.67, 9.692], [0.736, 7.803, 1.165], [5.348, 8.288, 5.067]], "Y": [[7.757, 6.59, 1.754], [0.584, 6.043, 8.626], [3.688, 8.198, 1.537], [8.617, 8.055, 4.928], [5.497, 7.07, 8.144], [3.99, 2.057, 1.378], [3.371, 4.077, 8.246], [1.891, 5.149, 1.982], [4.634, 5.155, 3.896], [6.635, 10.118, 3.063], [4.075, 0.613, 7.212], [0.434, 9.906, 8.594], [7.805, 2.821, 8.78], [2.293, 8.228, 5.393]]}}, "run_times": ["a learned potential's quench at 7 K/ps in LAMMPS, 4 melts to a run, 4 runs (399 to 402 atoms): 2,949 to 3,337 s each on 4 vCPUs (AMD EPYC, Intel Xeon).", "a learned potential's quench of 6 small cells in LAMMPS (78 atoms): 191 s on 4 vCPUs (AMD EPYC).", "r²SCAN relaxation, 6 runs (78 to 83 atoms): 16 to 39 s each on 16 vCPUs (AMD EPYC, Intel Xeon).", "r²SCAN single point, 6 runs (78 to 83 atoms): 5 to 14 s each on 16 vCPUs (AMD EPYC, Intel Xeon).", "HSE06 single point, 6 runs (78 to 83 atoms): 14 to 22 s each on 16 vCPUs (AMD EPYC, Intel Xeon)."]}